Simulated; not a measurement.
{"formula": "FrLiCdO2", "space_group": "C2/m", "property": "band gap", "method": {"name": "HSE06, without phonons or spin–orbit coupling, but for the values that name the coupling", "program": "dft", "known_error": "In our tests on 31 oxides and halides of Zn, Cd, Ga, In, Ge, Sn or Sb, HSE06's gap was nearly always narrower than the measured one, by 0.55 eV on average."}, "notes": ["HSE06's band edges were sought on its k-mesh, at points where the ground state's bands lie at or near their edges, and where its own levels pointed to a narrower gap. So a place that symmetry doesn't fix is usually taken from those bands, and is only rough.", "The change that spin–orbit coupling makes to the gap is from HSE06 made self-consistent with it.", "Coordinates of k are in the reciprocal axes of the conventional cell.", "The remaining notes are on the crystal's structure and ground state.", "Nearly all the compounds of Fr from which the hull is built are copies of like elements' compounds, so a missing competing phase is likelier than usual."], "values": {"band_gap_eV": 2.49, "gap_type": "indirect", "valence_top_at": "near k = (0.67, 0, 0)", "conduction_bottom_at": "Γ", "least_direct_gap_eV": 2.6, "least_direct_gap_at": "Γ", "band_gap_with_spin_orbit_eV": 2.48, "least_direct_gap_with_spin_orbit_eV": 2.58}, "structure": {"cell": {"a": 11.558, "b": 3.726, "c": 8.587, "beta": 101.35}, "sites": [["Fr", "4i", 0.1581, 0, 0.1476], ["Li", "4i", 0.1886, 0, 0.5432], ["Cd", "4i", 0.4524, 0, 0.3307], ["O", "4i", 0.1308, 0, 0.7653], ["O", "4i", 0.3605, 0, 0.5503]], "relaxed_in": "r²SCAN", "starting_structure": "a guess, made by putting other elements into another crystal's structure, with its cell estimated from like compounds, by learned potentials and a fit to DFT's volumes"}, "ground_state": {"method": "r²SCAN", "program": "dft", "energy_above_hull_meV_per_atom": 0, "band_gap_eV": 1.69, "band_gap_with_spin_orbit_eV": 1.69, "magnetic_order": "none"}, "run_times": {"this_property": ["HSE06 single point with band energies, 2 runs (10 atoms): 15 s (24 k-points, bands at 1 k-point) and 20 s (60 k-points, bands at 4 k-points) on 16 vCPUs.", "HSE06+SOC single point with band energies (10 atoms, 24 k-points, bands at 1 k-point): 7.0 min on 32 vCPUs (AMD EPYC).", "Together these used 3.9 vCPU-hours."]}}